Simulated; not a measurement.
{"material": "R-3m AgInO₂(01-12) on P4/ncc Sr₃SiO₅(101)", "family": "junctions of semiconductors and insulators", "design": {"substrate": "Sr3SiO5", "film": "AgInO2", "fit": 1}, "method": "One abrupt interface between two stoichiometric slabs in vacuum, at 0 K, with the film strained to the substrate. Indices are on the axes of each space group's standard setting. Each crystal was relaxed beforehand in r²SCAN+rVV10 in VASP. The learned potential PET-MAD ranked its faces and endings, and with D3 chose the arrangement, and but for magnetic metals and some other magnets set the film's thinning and inner displacements and each slab's far face, which DFT holds as they are. r²SCAN+rVV10 in our DFT code (PAW, 480 eV, dipole correction) relaxed up to 6 Å on each side of the interface, and the same atoms of each slab alone, for up to three pairs of endings. The values are those of the pair with the highest work of separation less the cost of its two cuts, which is the potential's less what the bare slabs gain in DFT. Band edges are those of the unstrained bulk crystals in HSE06, plus any spin–orbit shift from r²SCAN in VASP, lined up by the atoms' potentials in each slab's middle, and followed to the interface along any field there.", "check_against_measurements": {"summary": "The valence offsets were compared with published measurements on 103 pairs, whatever face was measured, and the conduction offsets on 40, many of them derived from measured gaps. They were 0.91 and 0.93 eV off (root mean square). Half of the valence offsets were within 0.38 eV, but 19 missed by over 1 eV, and the worst by 3.9 eV. Sorted afterwards, those with a face that is said to be made neutral by a partly filled plane, or with a warning of a field, did no better than predicting no change, and those with a gap of over 6 eV were about 1.2 eV off. The work and the dipole are unchecked. About a fifth of the library was added after this comparison: most of its magnets, ordered alloys and semimetals, every crystal of over 24 atoms, and those with Pr, Nd or a noble gas.", "properties": {"valence offset": {"bar": "missed, with a mean error in a change of 0.92 eV, against a bar of 0.35 and 1.76 for predicting no change", "least_change_taken_as_resolved": "0.95 eV"}, "conduction offset": {"bar": "missed, with a mean error in a change of 0.70 eV, against a bar of 0.35 and 1.42 for predicting no change", "least_change_taken_as_resolved": "0.95 eV"}}}, "known_limit": "Our DFT code often warns that a k-mesh, which is shifted off Γ, lacks the crystal's symmetry. For 107 bulk crystals with that warning, the HSE06 gaps were within 0.1 eV of VASP's. Its effect on the slabs is untested.", "warnings": ["Only those faces of Sr₃SiO₅ that have small cells were tried, so it may have one of lower energy.", "Nothing tests how far the two crystals would react in time, or whether this interface could be grown. Other faces, endings or oxygen contents can give very different values."], "caution": "Some of these results are doubtful; see the notes after them.", "substrate": {"formula": "Sr3SiO5", "space_group": "P4/ncc", "lattice_lengths_A": [6.902, 6.902, 10.787], "face": "(101)", "cells_in_the_ending": 1, "outer_planes_before_relaxing": "O₃, Sr₂O at 1.1 Å, Sr₂Si₂O₂ at 1.4 Å, Sr₂O at 1.8 Å (the cut goes through a plane of O₄, and leaves it partly filled, with O₃)", "on_the_relaxed_bare_face": "each element's outermost atom lies at a depth of 0.0 Å for O, 0.5 Å for Sr and 1.0 Å for Si", "hse06_gap_eV": 5.61, "r2scan_rvv10_gap_without_spin_orbit_coupling_eV": 4.64, "spin_orbit_coupling_included": true, "bare_ionisation_energy_eV": 5.8, "bare_electron_affinity_eV": 0.19}, "film": {"formula": "AgInO2", "space_group": "R-3m", "lattice_lengths_A": [3.275, 3.275, 18.912], "face": "(01-12)", "cells_in_the_ending": 1, "outer_planes_before_relaxing": "O, AgIn at 0.6 Å, O at 1.2 Å, O at 2.7 Å", "on_the_relaxed_bare_face": "each element's outermost atom lies at a depth of 0.0 Å for O, 0.5 Å for In and 0.5 Å for Ag", "note": "The lattice lengths are the unstrained crystal's, and the bare levels the strained film's.", "hse06_gap_eV": 1.62, "r2scan_rvv10_gap_without_spin_orbit_coupling_eV": 0.7, "spin_orbit_coupling_included": true, "bare_ionisation_energy_eV": 6.12, "bare_electron_affinity_eV": 4.5}, "fit": "4 cells of AgInO₂(01-12) on 1 of Sr₃SiO₅(101), with [01-1-1] along [010], in 88.4 Å² and 270 atoms; the film is strained by +4.9% and −2.2% in the plane and −1.7% along its normal", "values": {"valence_offset_eV": 0.48, "conduction_offset_eV": -3.51, "work_of_separation_J_per_m2": 1.21, "shortest_distance_across_A": 2.12, "interface_dipole_eV": 0.79, "alignment": "straddling (type I), with the lower conduction edge in AgInO₂ and the higher valence edge in AgInO₂"}, "standard_errors": {}, "definitions": {"valence_offset_eV": "The film's valence edge less the substrate's.", "conduction_offset_eV": "The film's conduction edge less the substrate's.", "work_of_separation_J_per_m2": "The energy to part the interface into two relaxed slabs, with the film still strained.", "shortest_distance_across_A": "The shortest distance between an atom of the substrate and one of the film.", "interface_dipole_eV": "How far joining raises the film's levels against the substrate's, from where a common vacuum level puts them."}, "search": ["the learned potential PET-MAD, with D3's dispersion, relaxed 64 placings of 2 pairs of endings, and has a work of separation of 1.25 J/m² for this one", "Sr₃SiO₅ ends, before relaxing and in one cell of its face, in O₃, Sr₂O at 1.1 Å, Sr₂Si₂O₂ at 1.4 Å, Sr₂O at 1.8 Å (the cut goes through a plane of O₄, and leaves it partly filled, with O₃)", "AgInO₂ ends, before relaxing and in one cell of its face, in O, AgIn at 0.6 Å, O at 1.2 Å, O at 2.7 Å"], "other_endings": ["in the same DFT with Sr₃SiO₅ ending in O₂, O at 0.5 Å, Sr₂O at 1.2 Å, Sr₂Si₂O₂ at 1.6 Å (the cut goes through a plane of O₄, and leaves it partly filled, with O₂), which ranks 0.07 J/m² behind: valence offset +0.39 eV, conduction offset −3.60 eV, dipole +0.66 eV and work of separation 1.22 J/m², with a bare ionisation energy of 5.85 eV for Sr₃SiO₅ and In–O nearest across (its joined cell's furthest atom, of O, moved 1.00 Å)"], "bonding": "shortest distance across 2.12 Å (In–O, the film's atom first); contacts within 1.17 times their covalent radii and 0.7 Å of both atoms' shortest: In–O 3.4 per nm² at 2.12–2.28 Å, O–Sr 5.7 per nm² at 2.55–2.89 Å, Ag–Sr 2.3 per nm² at 3.03–3.34 Å, In–Sr 1.1 per nm² at 3.23 Å", "structure": {"cell_A": [[6.902, 0.0, 0.0], [0.0, 12.807, 0.0], [0.0, 0.0, 57.6]], "symbols": "O O O Sr Sr O O Sr Si Si Sr O O Sr Sr O O O O O O Sr Sr O O Sr Si Si Sr O O Sr Sr O O O O O O Sr Sr O O Sr Si Si Sr O O Sr Sr O O O O O O Sr Sr O O Sr Si Si Sr O O Sr Sr O O O O O O Sr Sr O O Sr Si Si Sr O O Sr Sr O O O O O O Sr Sr O O Sr Si Si Sr O O Sr Sr O O O O O O Sr Sr O O Sr Si Si Sr O O Sr Sr O O O O Ag In O O Ag In O O Ag In O O Ag In O O Ag In O O Ag In O O Ag In O O Ag In O O Ag In O O Ag In O O Ag In O O Ag In O O Ag In O O Ag In O O Ag In O O Ag In O O Ag In O O Ag In O O Ag In O O Ag In O O Ag In O O Ag In O O Ag In O O Ag In O O Ag In O O Ag In O O Ag In O O Ag In O O Ag In O O Ag In O O Ag In O O Ag In O O Ag In O O Ag In O O Ag In O O Ag In O", "substrate_atoms": 126, "positions_from_the_learned_potential_A": [[4.91, 7.38, 7.38], [0.04, 10.2, 7.29], [1.44, 1.94, 7.49], [1.24, 4.51, 8.02], [4.88, 10.96, 7.78], [6.03, 0.42, 8.07], [2.39, 6.67, 8.04], [3.73, 1.69, 8.49], [0.07, 1.72, 8.36], [3.61, 7.8, 8.25], [0.26, 8.15, 8.15], [6.03, 3.08, 8.29], [3.04, 9.32, 8.26], [1.33, 11.63, 8.45], [4.84, 5.22, 8.76], [4.12, 7.47, 9.79], [3.43, 12.4, 9.46], [0.6, 1.48, 9.9], [2.82, 3.83, 9.7], [0.01, 5.54, 9.81], [5.65, 10.28, 10.09], [2.15, 6.47, 10.82], [5.64, 12.79, 10.81], [0.73, 8.53, 10.76], [4.46, 2.22, 11.03], [3.37, 9.83, 10.98], [3.46, 3.5, 11.19], [6.84, 9.91, 11.15], [6.85, 3.43, 11.29], [0.98, 11.16, 11.11], [4.25, 4.86, 11.59], [2.14, 0.49, 11.55], [5.6, 7.0, 11.59], [2.38, 3.06, 12.34], [3.45, 7.87, 12.49], [6.18, 9.65, 12.63], [4.18, 12.03, 12.66], [0.0, 1.0, 12.8], [1.08, 5.81, 12.95], [1.28, 8.33, 13.72], [4.73, 1.92, 13.72], [6.18, 3.95, 13.73], [2.38, 10.54, 14.02], [3.45, 5.43, 14.06], [0.0, 5.37, 14.1], [3.45, 11.77, 14.1], [0.0, 11.71, 14.14], [5.83, 6.59, 14.17], [2.73, 0.38, 14.47], [1.28, 2.4, 14.47], [4.73, 8.81, 14.47], [4.53, 11.32, 15.25], [3.45, 3.33, 15.4], [0.72, 5.11, 15.54], [2.73, 7.48, 15.56], [0.0, 9.26, 15.7], [5.83, 1.27, 15.86], [2.17, 10.19, 16.63], [5.62, 3.78, 16.63], [0.72, 12.21, 16.64], [4.53, 6.0, 16.93], [3.45, 0.89, 16.97], [3.45, 7.23, 17.01], [0.0, 0.82, 17.01], [0.0, 7.16, 17.05], [1.08, 2.05, 17.08], [4.18, 8.64, 17.38], [2.17, 4.26, 17.38], [5.62, 10.67, 17.38], [2.38, 6.78, 18.15], [3.45, 11.6, 18.31], [6.18, 0.56, 18.45], [4.18, 2.94, 18.47], [0.0, 4.72, 18.61], [1.08, 9.53, 18.77], [1.28, 12.05, 19.54], [4.73, 5.64, 19.54], [6.18, 7.67, 19.54], [2.38, 1.45, 19.84], [3.45, 9.15, 19.87], [0.0, 9.09, 19.91], [3.45, 2.68, 19.91], [0.0, 2.62, 19.95], [5.83, 10.31, 19.99], [2.73, 4.1, 20.28], [1.28, 6.12, 20.29], [4.73, 12.53, 20.29], [4.53, 2.24, 21.06], [3.45, 7.05, 21.21], [0.72, 8.83, 21.36], [2.73, 11.2, 21.38], [0.01, 0.24, 21.4], [5.78, 4.95, 21.88], [2.11, 1.08, 22.47], [5.63, 7.5, 22.46], [0.82, 3.2, 22.4], [4.44, 9.68, 22.85], [3.36, 4.59, 22.79], [3.46, 10.98, 22.83], [0.05, 4.53, 22.95], [6.87, 10.97, 22.91], [1.06, 5.81, 23.02], [4.31, 12.35, 23.08], [2.22, 8.09, 23.2], [5.6, 1.66, 23.13], [2.34, 10.78, 23.99], [3.48, 2.39, 24.4], [6.4, 4.15, 24.47], [4.09, 6.55, 24.08], [0.07, 8.49, 24.36], [0.54, 0.76, 24.24], [1.38, 2.77, 25.66], [4.98, 9.14, 25.46], [6.42, 11.41, 25.36], [2.77, 5.02, 25.84], [3.77, 12.6, 25.64], [0.14, 0.06, 25.68], [3.56, 6.44, 25.63], [0.4, 6.45, 25.7], [5.84, 1.08, 26.27], [2.58, 7.73, 25.81], [1.43, 10.0, 26.24], [4.71, 3.44, 26.15], [4.92, 6.59, 26.52], [3.8, 10.59, 26.87], [1.56, 0.23, 26.45], [3.57, 12.08, 50.31], [1.52, 12.07, 49.75], [4.79, 0.87, 49.78], [6.28, 12.07, 49.46], [4.65, 0.87, 47.63], [2.59, 0.86, 47.16], [6.06, 12.08, 47.26], [0.53, 0.87, 46.74], [5.67, 12.07, 45.13], [3.6, 12.08, 44.58], [0.15, 0.88, 44.58], [1.52, 12.11, 44.03], [6.53, 0.86, 42.46], [4.45, 0.87, 41.91], [1.0, 12.09, 41.91], [2.37, 0.9, 41.36], [0.48, 12.07, 39.79], [5.31, 12.08, 39.24], [1.85, 0.88, 39.24], [3.23, 12.11, 38.69], [1.34, 0.86, 37.11], [6.16, 0.87, 36.56], [2.71, 12.09, 36.57], [4.08, 0.9, 36.02], [2.19, 12.07, 34.44], [0.11, 12.08, 33.89], [3.56, 0.88, 33.89], [4.94, 12.11, 33.35], [3.2, 0.93, 31.73], [1.15, 0.89, 31.29], [4.57, 12.1, 31.2], [6.02, 0.93, 30.75], [4.15, 12.37, 29.11], [2.02, 12.12, 28.81], [5.93, 0.89, 28.56], [6.86, 11.86, 28.27], [3.57, 2.47, 50.31], [1.52, 2.47, 49.75], [4.79, 4.07, 49.78], [6.28, 2.47, 49.46], [4.65, 4.07, 47.63], [2.59, 4.07, 47.16], [6.06, 2.47, 47.26], [0.53, 4.07, 46.74], [5.67, 2.46, 45.13], [3.6, 2.47, 44.58], [0.15, 4.08, 44.58], [1.52, 2.5, 44.03], [6.53, 4.06, 42.46], [4.45, 4.07, 41.91], [1.0, 2.48, 41.91], [2.37, 4.1, 41.36], [0.48, 2.46, 39.79], [5.31, 2.47, 39.24], [1.85, 4.08, 39.24], [3.23, 2.5, 38.69], [1.34, 4.06, 37.11], [6.16, 4.07, 36.56], [2.71, 2.48, 36.57], [4.08, 4.1, 36.02], [2.19, 2.46, 34.44], [0.11, 2.47, 33.89], [3.56, 4.08, 33.89], [4.94, 2.5, 33.35], [3.24, 4.06, 31.71], [1.19, 4.05, 31.46], [4.62, 2.47, 31.22], [6.05, 4.09, 31.02], [4.57, 2.61, 28.81], [2.4, 2.54, 28.86], [6.13, 4.16, 28.95], [0.39, 2.63, 28.12], [3.57, 5.67, 50.31], [1.52, 5.67, 49.75], [4.79, 7.27, 49.78], [6.28, 5.67, 49.46], [4.65, 7.27, 47.63], [2.59, 7.27, 47.16], [6.06, 5.67, 47.26], [0.53, 7.27, 46.74], [5.67, 5.66, 45.13], [3.6, 5.68, 44.58], [0.15, 7.28, 44.58], [1.52, 5.7, 44.03], [6.53, 7.27, 42.46], [4.45, 7.28, 41.91], [1.0, 5.68, 41.91], [2.37, 7.3, 41.36], [0.48, 5.66, 39.79], [5.31, 5.68, 39.24], [1.85, 7.28, 39.24], [3.23, 5.7, 38.69], [1.34, 7.27, 37.11], [6.16, 7.28, 36.56], [2.71, 5.68, 36.57], [4.08, 7.3, 36.02], [2.19, 5.66, 34.44], [0.11, 5.68, 33.89], [3.56, 7.28, 33.89], [4.94, 5.7, 33.35], [3.12, 7.26, 31.77], [1.04, 7.27, 31.34], [4.56, 5.72, 31.26], [5.93, 7.3, 30.72], [4.37, 5.51, 29.13], [2.26, 5.63, 28.74], [5.49, 7.27, 28.55], [0.22, 5.79, 28.13], [3.57, 8.87, 50.31], [1.52, 8.87, 49.75], [4.79, 10.48, 49.78], [6.28, 8.87, 49.46], [4.65, 10.47, 47.63], [2.59, 10.47, 47.16], [6.06, 8.87, 47.26], [0.53, 10.48, 46.74], [5.67, 8.87, 45.13], [3.6, 8.88, 44.58], [0.15, 10.49, 44.58], [1.52, 8.9, 44.03], [6.53, 10.47, 42.46], [4.45, 10.48, 41.91], [1.0, 8.88, 41.91], [2.37, 10.51, 41.36], [0.48, 8.87, 39.79], [5.31, 8.88, 39.24], [1.85, 10.49, 39.24], [3.23, 8.9, 38.69], [1.34, 10.47, 37.11], [6.16, 10.48, 36.56], [2.71, 8.88, 36.57], [4.08, 10.51, 36.02], [2.19, 8.87, 34.44], [0.11, 8.88, 33.89], [3.56, 10.49, 33.89], [4.94, 8.9, 33.35], [3.11, 10.52, 31.74], [1.03, 10.52, 31.16], [4.49, 8.9, 31.22], [5.83, 10.46, 30.64], [3.99, 8.74, 29.14], [1.79, 8.67, 28.93], [5.2, 10.52, 28.46], [6.62, 8.87, 27.73]], "relaxed_positions_A": [[4.91, 7.38, 7.38], [0.04, 10.2, 7.29], [1.44, 1.94, 7.49], [1.24, 4.51, 8.02], [4.88, 10.96, 7.78], [6.03, 0.42, 8.07], [2.39, 6.67, 8.04], [3.73, 1.69, 8.49], [0.07, 1.72, 8.36], [3.61, 7.8, 8.25], [0.26, 8.15, 8.15], [6.03, 3.08, 8.29], [3.04, 9.32, 8.26], [1.33, 11.63, 8.45], [4.84, 5.22, 8.76], [4.12, 7.47, 9.79], [3.43, 12.4, 9.46], [0.6, 1.48, 9.9], [2.82, 3.83, 9.7], [0.01, 5.54, 9.81], [5.65, 10.28, 10.09], [2.15, 6.47, 10.82], [5.64, 12.79, 10.81], [0.73, 8.53, 10.76], [4.46, 2.22, 11.03], [3.37, 9.83, 10.98], [3.46, 3.5, 11.19], [6.84, 9.91, 11.15], [6.85, 3.43, 11.29], [0.98, 11.16, 11.11], [4.25, 4.86, 11.59], [2.14, 0.49, 11.55], [5.6, 7.0, 11.59], [2.38, 3.06, 12.34], [3.45, 7.87, 12.49], [6.18, 9.65, 12.63], [4.18, 12.03, 12.66], [0.0, 1.0, 12.8], [1.08, 5.81, 12.95], [1.28, 8.33, 13.72], [4.73, 1.92, 13.72], [6.18, 3.95, 13.73], [2.38, 10.54, 14.02], [3.45, 5.43, 14.06], [0.0, 5.37, 14.1], [3.45, 11.77, 14.1], [0.0, 11.71, 14.14], [5.83, 6.59, 14.17], [2.73, 0.38, 14.47], [1.28, 2.4, 14.47], [4.73, 8.81, 14.47], [4.53, 11.32, 15.25], [3.45, 3.33, 15.4], [0.72, 5.11, 15.54], [2.73, 7.48, 15.56], [0.0, 9.26, 15.7], [5.83, 1.27, 15.86], [2.17, 10.19, 16.63], [5.62, 3.78, 16.63], [0.72, 12.21, 16.64], [4.53, 6.0, 16.93], [3.45, 0.89, 16.97], [3.45, 7.23, 17.01], [0.0, 0.82, 17.01], [0.0, 7.16, 17.05], [1.08, 2.05, 17.08], [4.18, 8.64, 17.38], [2.17, 4.26, 17.38], [5.62, 10.67, 17.38], [2.38, 6.78, 18.15], [3.45, 11.6, 18.31], [6.18, 0.56, 18.45], [4.18, 2.94, 18.47], [0.0, 4.72, 18.61], [1.08, 9.53, 18.77], [1.28, 12.05, 19.54], [4.73, 5.64, 19.54], [6.18, 7.67, 19.54], [2.38, 1.45, 19.84], [3.45, 9.15, 19.87], [0.0, 9.09, 19.91], [3.45, 2.68, 19.91], [0.0, 2.62, 19.95], [5.83, 10.31, 19.99], [2.73, 4.1, 20.28], [1.28, 6.12, 20.29], [4.73, 12.53, 20.29], [4.53, 2.24, 21.06], [3.45, 7.05, 21.21], [0.72, 8.83, 21.36], [2.73, 11.2, 21.38], [0.02, 0.24, 21.42], [5.79, 4.94, 21.89], [2.11, 1.07, 22.47], [5.64, 7.5, 22.44], [0.85, 3.21, 22.43], [4.44, 9.67, 22.85], [3.36, 4.61, 22.78], [3.46, 10.98, 22.82], [0.05, 4.53, 22.96], [6.86, 10.96, 22.91], [1.06, 5.82, 23.05], [4.32, 12.35, 23.08], [2.22, 8.09, 23.19], [5.6, 1.66, 23.12], [2.35, 10.78, 24.0], [3.48, 2.37, 24.41], [6.4, 4.14, 24.48], [4.11, 6.56, 24.09], [0.07, 8.5, 24.37], [0.54, 0.76, 24.26], [1.38, 2.77, 25.64], [4.97, 9.14, 25.45], [6.41, 11.4, 25.37], [2.77, 5.02, 25.83], [3.77, 12.58, 25.62], [0.15, 0.06, 25.69], [3.57, 6.44, 25.63], [0.4, 6.45, 25.68], [5.84, 1.07, 26.3], [2.58, 7.72, 25.82], [1.43, 9.98, 26.22], [4.71, 3.44, 26.13], [4.92, 6.6, 26.54], [3.81, 10.58, 26.89], [1.56, 0.22, 26.47], [3.55, 12.07, 50.32], [1.51, 12.07, 49.76], [4.77, 0.87, 49.79], [6.27, 12.07, 49.47], [4.63, 0.86, 47.64], [2.58, 0.86, 47.17], [6.04, 12.07, 47.27], [0.51, 0.87, 46.75], [5.66, 12.06, 45.14], [3.58, 12.07, 44.59], [0.13, 0.88, 44.59], [1.5, 12.1, 44.04], [6.51, 0.86, 42.47], [4.43, 0.87, 41.92], [0.98, 12.08, 41.92], [2.36, 0.89, 41.37], [0.46, 12.06, 39.8], [5.29, 12.07, 39.25], [1.84, 0.88, 39.25], [3.21, 12.1, 38.7], [1.32, 0.86, 37.12], [6.14, 0.87, 36.57], [2.69, 12.08, 36.58], [4.07, 0.89, 36.03], [2.17, 12.06, 34.45], [0.1, 12.07, 33.9], [3.55, 0.88, 33.9], [4.92, 12.1, 33.36], [3.2, 0.93, 31.74], [1.15, 0.9, 31.29], [4.55, 12.1, 31.2], [6.02, 0.92, 30.77], [4.17, 12.37, 29.12], [2.03, 12.13, 28.81], [5.94, 0.88, 28.57], [6.87, 11.85, 28.29], [3.55, 2.47, 50.32], [1.51, 2.46, 49.76], [4.77, 4.07, 49.79], [6.27, 2.46, 49.47], [4.63, 4.06, 47.64], [2.58, 4.06, 47.17], [6.04, 2.47, 47.27], [0.51, 4.07, 46.75], [5.66, 2.46, 45.14], [3.58, 2.47, 44.59], [0.13, 4.08, 44.59], [1.5, 2.5, 44.04], [6.51, 4.06, 42.47], [4.43, 4.07, 41.92], [0.98, 2.48, 41.92], [2.36, 4.1, 41.37], [0.46, 2.46, 39.8], [5.29, 2.47, 39.25], [1.84, 4.08, 39.25], [3.21, 2.5, 38.7], [1.32, 4.06, 37.12], [6.14, 4.07, 36.57], [2.69, 2.48, 36.58], [4.07, 4.1, 36.03], [2.17, 2.46, 34.45], [0.1, 2.47, 33.9], [3.55, 4.08, 33.9], [4.92, 2.5, 33.36], [3.24, 4.05, 31.72], [1.19, 4.05, 31.45], [4.63, 2.46, 31.23], [6.05, 4.09, 31.02], [4.57, 2.6, 28.83], [2.42, 2.52, 28.81], [6.11, 4.16, 28.95], [0.4, 2.62, 28.16], [3.55, 5.67, 50.32], [1.51, 5.67, 49.76], [4.77, 7.27, 49.79], [6.27, 5.67, 49.47], [4.63, 7.27, 47.64], [2.58, 7.26, 47.17], [6.04, 5.67, 47.27], [0.51, 7.27, 46.75], [5.66, 5.66, 45.14], [3.58, 5.67, 44.59], [0.13, 7.28, 44.59], [1.5, 5.7, 44.04], [6.51, 7.26, 42.47], [4.43, 7.27, 41.92], [0.98, 5.68, 41.92], [2.36, 7.3, 41.37], [0.46, 5.66, 39.8], [5.29, 5.67, 39.25], [1.84, 7.28, 39.25], [3.21, 5.7, 38.7], [1.32, 7.26, 37.12], [6.14, 7.27, 36.57], [2.69, 5.68, 36.58], [4.07, 7.3, 36.03], [2.17, 5.66, 34.45], [0.1, 5.67, 33.9], [3.55, 7.28, 33.9], [4.92, 5.7, 33.36], [3.11, 7.25, 31.78], [1.04, 7.25, 31.32], [4.56, 5.71, 31.27], [5.93, 7.29, 30.73], [4.36, 5.51, 29.14], [2.26, 5.63, 28.75], [5.5, 7.26, 28.55], [0.22, 5.78, 28.13], [3.55, 8.87, 50.32], [1.51, 8.87, 49.76], [4.77, 10.47, 49.79], [6.27, 8.87, 49.47], [4.63, 10.47, 47.64], [2.58, 10.46, 47.17], [6.04, 8.87, 47.27], [0.51, 10.47, 46.75], [5.66, 8.86, 45.14], [3.58, 8.87, 44.59], [0.13, 10.48, 44.59], [1.5, 8.9, 44.04], [6.51, 10.46, 42.47], [4.43, 10.47, 41.92], [0.98, 8.88, 41.92], [2.36, 10.5, 41.37], [0.46, 8.86, 39.8], [5.29, 8.87, 39.25], [1.84, 10.48, 39.25], [3.21, 8.9, 38.7], [1.32, 10.46, 37.12], [6.14, 10.47, 36.57], [2.69, 8.88, 36.58], [4.07, 10.5, 36.03], [2.17, 8.86, 34.45], [0.1, 8.87, 33.9], [3.55, 10.48, 33.9], [4.92, 8.9, 33.36], [3.09, 10.51, 31.75], [1.01, 10.52, 31.16], [4.48, 8.89, 31.23], [5.83, 10.45, 30.67], [3.99, 8.73, 29.15], [1.79, 8.66, 28.92], [5.21, 10.51, 28.46], [6.65, 8.86, 27.78]], "largest_force_eV_per_A": 0.01}, "notes_on_the_results": {"warnings": ["Sr₃SiO₅'s bare levels, and so the dipole, are those of its partly filled plane, and may be far from a real surface's. So may the line-up, where the crystals hardly bond.", "Alone, the slab of Sr₃SiO₅ has rearranged, moving an atom of O by 1.3 Å, much as in the joined cell. Its bare levels are that slab's, and the work is measured against it."]}, "run_times": ["structure search with the learned potential PET-MAD and D3 (270 atoms): 984 s on 16 vCPUs (AMD EPYC).", "r²SCAN+rVV10 potentials and edges of a bulk crystal in our DFT code, 2 runs (4 to 36 atoms): 7 to 10 s each on 16 vCPUs (AMD EPYC, Intel Xeon).", "HSE06 band edges of a bulk crystal in our DFT code (36 atoms): 8 s on 60 vCPUs (AMD EPYC).", "HSE06 band edges of a bulk crystal in our DFT code (4 atoms): 6 s on 16 vCPUs (AMD EPYC).", "r²SCAN+rVV10 relaxation of a slab in our DFT code, 5 runs (126 to 270 atoms): 159 to 1,854 s each on 16 vCPUs (AMD EPYC, Intel Xeon).", "r²SCAN+rVV10 single point of a slab in our DFT code, 2 runs (270 atoms): 425 to 483 s each on 60 vCPUs (Intel Xeon).", "r²SCAN+rVV10 single point of a slab in our DFT code, 3 runs (126 to 144 atoms): 151 to 165 s each on 16 vCPUs (Intel Xeon)."]}